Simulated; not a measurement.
{"material": "C2/c LaNbO₄(010) on Pnma Bi₂S₃(100)", "family": "junctions of semiconductors and insulators", "design": {"substrate": "Bi2S3", "film": "LaNbO4", "fit": 1}, "method": "One abrupt interface between two stoichiometric slabs in vacuum, at 0 K, with the film strained to the substrate. Indices are on the axes of each space group's standard setting. Each crystal was relaxed beforehand in r²SCAN+rVV10 in VASP. The learned potential PET-MAD ranked its faces and endings, and with D3 chose the arrangement, and but for magnetic metals and some other magnets set the film's thinning and inner displacements and each slab's far face, which DFT holds as they are. r²SCAN+rVV10 in our DFT code (PAW, 480 eV, dipole correction) relaxed up to 6 Å on each side of the interface, and the same atoms of each slab alone, for up to three pairs of endings. The values are those of the pair with the highest work of separation less the cost of its two cuts, which is the potential's less what the bare slabs gain in DFT. Band edges are those of the unstrained bulk crystals in HSE06, plus any spin–orbit shift, lined up by the atoms' potentials in each slab's middle, and followed to the interface along any field there. The spin–orbit shifts of Bi₂S₃ are HSE06's own, on that build. They're how far the whole zone's edges move, against the mean potential, when the coupling is turned on. The spin–orbit shifts of LaNbO₄ are from r²SCAN in VASP.", "check_against_measurements": {"summary": "The valence offsets were compared with published measurements on 103 pairs, whatever face was measured, and the conduction offsets on 40, many of them derived from measured gaps. They were 0.91 and 0.93 eV off (root mean square). Half of the valence offsets were within 0.38 eV, but 19 missed by over 1 eV, and the worst by 3.9 eV. Sorted afterwards, those with a face that is said to be made neutral by a partly filled plane, or with a warning of a field, did no better than predicting no change, and those with a gap of over 6 eV were about 1.2 eV off. The work and the dipole are unchecked. About a fifth of the library was added after this comparison: most of its magnets, ordered alloys and semimetals, every crystal of over 24 atoms, and those with Pr, Nd or a noble gas.", "properties": {"valence offset": {"bar": "missed, with a mean error in a change of 0.92 eV, against a bar of 0.35 and 1.76 for predicting no change", "least_change_taken_as_resolved": "0.95 eV"}, "conduction offset": {"bar": "missed, with a mean error in a change of 0.70 eV, against a bar of 0.35 and 1.42 for predicting no change", "least_change_taken_as_resolved": "0.95 eV"}}}, "known_limit": "Our DFT code often warns that a k-mesh, which is shifted off Γ, lacks the crystal's symmetry. For 107 bulk crystals with that warning, the HSE06 gaps were within 0.1 eV of VASP's. Its effect on the slabs is untested.", "warnings": ["Nothing tests how far the two crystals would react in time, or whether this interface could be grown. Other faces, endings or oxygen contents can give very different values."], "caution": "Some of these results are doubtful; see the notes after them.", "substrate": {"formula": "Bi2S3", "space_group": "Pnma", "lattice_lengths_A": [11.379, 3.986, 11.102], "face": "(100)", "cells_in_the_ending": 1, "outer_planes_before_relaxing": "S, Bi at 0.6 Å, S at 1.0 Å, S at 1.9 Å", "on_the_relaxed_bare_face": "each element's outermost atom lies at a depth of 0.0 Å for S and 0.8 Å for Bi", "hse06_gap_eV": 1.47, "r2scan_rvv10_gap_without_spin_orbit_coupling_eV": 1.64, "spin_orbit_coupling_included": true, "bare_ionisation_energy_eV": 6.13, "bare_electron_affinity_eV": 4.66}, "film": {"formula": "LaNbO4", "space_group": "C2/c", "lattice_lengths_A": [7.321, 11.467, 5.193], "face": "(010)", "cells_in_the_ending": 1, "outer_planes_before_relaxing": "O₂, La at 0.9 Å, Nb at 1.2 Å, O₂ at 2.0 Å", "on_the_relaxed_bare_face": "each element's outermost atom lies at a depth of 0.0 Å for O, 0.9 Å for La and 1.1 Å for Nb", "note": "The lattice lengths are the unstrained crystal's, and the bare levels the strained film's.", "hse06_gap_eV": 5.26, "r2scan_rvv10_gap_without_spin_orbit_coupling_eV": 4.21, "spin_orbit_coupling_included": true, "bare_ionisation_energy_eV": 7.91, "bare_electron_affinity_eV": 2.65}, "fit": "3 cells of LaNbO₄(010) on 2 of Bi₂S₃(100), with [102] along [010], in 88.5 Å² and 224 atoms; the film is strained by +4.8% and −2.1% in the plane and −0.3% along its normal", "values": {"valence_offset_eV": -1.9, "conduction_offset_eV": 1.9, "work_of_separation_J_per_m2": 0.41, "shortest_distance_across_A": 2.55, "interface_dipole_eV": -0.11, "alignment": "straddling (type I), with the lower conduction edge in Bi₂S₃ and the higher valence edge in Bi₂S₃"}, "standard_errors": {}, "definitions": {"valence_offset_eV": "The film's valence edge less the substrate's.", "conduction_offset_eV": "The film's conduction edge less the substrate's.", "work_of_separation_J_per_m2": "The energy to part the interface into two relaxed slabs, with the film still strained.", "shortest_distance_across_A": "The shortest distance between an atom of the substrate and one of the film.", "interface_dipole_eV": "How far joining raises the film's levels against the substrate's, from where a common vacuum level puts them."}, "search": ["the learned potential PET-MAD, with D3's dispersion, relaxed 32 placings, and has a work of separation of 0.42 J/m² for this one", "Bi₂S₃ ends, before relaxing and in one cell of its face, in S, Bi at 0.6 Å, S at 1.0 Å, S at 1.9 Å", "LaNbO₄ ends, before relaxing and in one cell of its face, in O₂, La at 0.9 Å, Nb at 1.2 Å, O₂ at 2.0 Å"], "other_endings": [], "bonding": "shortest distance across 2.55 Å (O–Bi, the film's atom first); contacts within 1.17 times their covalent radii and 0.7 Å of both atoms' shortest: La–S 3.4 per nm² at 3.27–3.56 Å", "structure": {"cell_A": [[-7.972, 0.0, 0.0], [-3.986, -11.102, 0.0], [0.0, 0.0, 60.48]], "symbols": "S Bi S S Bi Bi S S Bi S S Bi S S Bi Bi S S Bi S S Bi S S Bi Bi S S Bi S S Bi S S Bi Bi S S Bi S S Bi S S Bi Bi S S Bi S S Bi S S Bi Bi S S Bi S S Bi S S Bi Bi S S Bi S S Bi S S Bi Bi S S Bi S O O La Nb O O O O Nb La O O O O La Nb O O O O Nb La O O O O La Nb O O O O Nb La O O O O La Nb O O O O Nb La O O O O La Nb O O O O Nb La O O O O La Nb O O O O Nb La O O O O La Nb O O O O Nb La O O O O La Nb O O O O Nb La O O O O La Nb O O O O Nb La O O O O La Nb O O O O Nb La O O O O La Nb O O O O Nb La O O O O La Nb O O O O Nb La O O", "substrate_atoms": 80, "positions_from_the_learned_potential_A": [[-6.98, -8.99, 7.41], [-4.99, -10.62, 8.17], [-4.99, -6.05, 8.37], [-6.98, -1.44, 9.39], [-6.99, -7.26, 9.58], [-4.99, -3.55, 10.16], [-4.99, -9.64, 10.51], [-6.98, -4.91, 11.34], [-6.98, -0.29, 11.74], [-4.99, -2.1, 12.39], [-6.98, -7.69, 13.2], [-4.98, -5.91, 13.82], [-4.98, -10.47, 14.25], [-6.98, -4.12, 15.08], [-6.98, -9.17, 15.47], [-4.98, -1.94, 15.81], [-4.98, -6.98, 16.2], [-6.98, -0.63, 17.03], [-6.98, -5.19, 17.47], [-4.98, -3.41, 18.08], [-6.98, -8.96, 18.89], [-4.98, -10.74, 19.5], [-4.98, -6.18, 19.94], [-6.98, -1.43, 20.77], [-6.98, -7.49, 21.16], [-4.98, -3.62, 21.5], [-4.98, -9.67, 21.89], [-6.98, -4.92, 22.72], [-6.98, -0.36, 23.16], [-4.98, -2.14, 23.77], [-6.92, -7.61, 24.61], [-4.88, -5.79, 25.2], [-4.98, -10.48, 25.66], [-6.93, -4.05, 26.4], [-6.93, -9.06, 26.84], [-4.93, -1.69, 27.38], [-4.87, -7.0, 27.56], [-6.92, -0.45, 28.52], [-6.93, -5.26, 28.7], [-5.06, -3.51, 29.54], [-10.97, -8.99, 7.41], [-8.98, -10.62, 8.17], [-8.98, -6.05, 8.37], [-3.0, -1.44, 9.39], [-3.0, -7.26, 9.58], [-8.97, -3.55, 10.16], [-8.98, -9.64, 10.51], [-3.0, -4.91, 11.34], [-3.0, -0.29, 11.74], [-1.0, -2.1, 12.39], [-2.99, -7.69, 13.2], [-8.97, -5.91, 13.82], [-8.97, -10.47, 14.25], [-2.99, -4.12, 15.08], [-10.96, -9.17, 15.47], [-1.0, -1.94, 15.81], [-8.97, -6.98, 16.2], [-2.99, -0.63, 17.03], [-2.99, -5.19, 17.47], [-8.97, -3.41, 18.08], [-10.96, -8.96, 18.89], [-8.97, -10.74, 19.5], [-8.97, -6.18, 19.94], [-2.99, -1.43, 20.77], [-2.99, -7.49, 21.16], [-8.97, -3.62, 21.5], [-8.97, -9.67, 21.89], [-2.99, -4.92, 22.72], [-2.99, -0.36, 23.16], [-1.0, -2.14, 23.77], [-2.93, -7.64, 24.55], [-8.9, -5.79, 25.19], [-8.87, -10.47, 25.66], [-2.94, -4.02, 26.47], [-10.91, -9.09, 26.78], [-0.94, -1.69, 27.38], [-8.97, -7.0, 27.56], [-2.94, -0.48, 28.69], [-2.94, -5.06, 28.84], [-8.79, -3.52, 29.54], [-4.99, -3.28, 53.07], [-8.88, -4.06, 53.07], [-0.96, -1.82, 52.18], [-8.93, -5.52, 51.99], [-3.17, -1.93, 51.19], [-2.72, -5.41, 51.18], [-8.67, -3.46, 50.36], [-1.21, -0.17, 50.36], [-6.93, -11.06, 49.56], [-2.95, -3.66, 49.33], [-6.58, -2.23, 48.44], [-3.29, -1.39, 48.44], [-1.3, -3.25, 47.45], [-0.59, -0.38, 47.44], [-8.92, -5.51, 46.54], [-0.95, -1.81, 46.33], [-7.23, -2.03, 45.47], [-2.64, -1.59, 45.47], [-4.63, -3.44, 44.69], [-9.22, -3.88, 44.7], [-2.94, -3.66, 43.84], [-6.93, -11.06, 43.62], [-2.58, -2.22, 42.72], [-3.29, -5.1, 42.72], [-5.29, -3.25, 41.73], [-8.57, -4.08, 41.73], [-0.95, -1.81, 40.82], [-8.92, -5.51, 40.61], [-3.24, -2.03, 39.75], [-2.64, -5.29, 39.76], [-8.62, -3.44, 38.97], [-1.25, -0.18, 38.98], [-6.93, -11.06, 38.12], [-2.94, -3.66, 37.91], [-6.57, -2.22, 37.01], [-3.29, -1.4, 37.0], [-1.29, -3.24, 36.03], [-0.6, -0.38, 36.02], [-8.91, -5.5, 35.12], [-0.95, -1.81, 34.89], [-7.19, -1.98, 34.1], [-2.69, -1.62, 34.09], [-4.72, -3.58, 33.32], [-9.14, -3.76, 33.31], [-2.94, -3.67, 32.54], [-6.92, -11.07, 32.18], [-2.92, -2.23, 31.47], [-2.97, -5.16, 31.42], [-8.98, -6.98, 53.07], [-4.89, -7.76, 53.07], [-4.94, -5.52, 52.18], [-4.94, -9.22, 51.99], [-7.15, -5.63, 51.19], [-6.71, -9.11, 51.18], [-4.68, -7.16, 50.36], [-5.2, -3.87, 50.36], [-6.93, -3.66, 49.56], [-6.93, -7.36, 49.33], [-2.59, -5.93, 48.44], [-7.28, -5.09, 48.44], [-5.29, -6.95, 47.45], [-4.58, -4.08, 47.44], [-4.93, -9.21, 46.54], [-4.94, -5.51, 46.33], [-3.24, -5.73, 45.47], [-6.63, -5.29, 45.47], [-8.62, -7.14, 44.69], [-5.24, -7.58, 44.7], [-6.93, -7.36, 43.84], [-6.93, -3.66, 43.62], [-6.57, -5.92, 42.72], [-7.28, -8.8, 42.72], [-9.27, -6.95, 41.73], [-4.58, -7.78, 41.73], [-4.93, -5.51, 40.82], [-4.94, -9.21, 40.61], [-7.23, -5.73, 39.75], [-6.63, -8.99, 39.76], [-4.63, -7.14, 38.97], [-5.24, -3.88, 38.98], [-6.93, -3.66, 38.12], [-6.93, -7.36, 37.91], [-2.58, -5.92, 37.01], [-7.28, -5.1, 37.0], [-5.29, -6.94, 36.0], [-4.6, -4.08, 36.03], [-4.95, -9.22, 35.12], [-4.95, -5.5, 34.88], [-3.2, -5.71, 34.1], [-6.68, -5.34, 34.06], [-8.7, -7.26, 33.26], [-5.15, -7.48, 33.26], [-6.93, -7.36, 32.48], [-6.93, -3.59, 32.19], [-6.89, -5.92, 31.35], [-6.98, -8.78, 31.36], [-4.99, -10.68, 53.07], [-4.89, -0.36, 53.07], [-8.93, -9.22, 52.18], [-4.94, -1.82, 51.99], [-11.14, -9.33, 51.19], [-6.71, -1.71, 51.18], [-8.67, -10.86, 50.36], [-9.18, -7.57, 50.36], [-2.95, -7.36, 49.56], [-10.92, -11.06, 49.33], [-6.58, -9.63, 48.44], [-3.29, -8.79, 48.44], [-9.27, -10.65, 47.45], [-8.57, -7.78, 47.44], [-4.93, -1.81, 46.54], [-8.92, -9.21, 46.33], [-7.23, -9.43, 45.47], [-10.61, -8.99, 45.47], [-4.63, -10.84, 44.69], [-5.24, -0.18, 44.7], [-10.91, -11.06, 43.84], [-2.94, -7.36, 43.62], [-10.56, -9.62, 42.72], [-7.28, -1.4, 42.72], [-5.29, -10.65, 41.73], [-4.58, -0.38, 41.73], [-8.92, -9.21, 40.82], [-4.94, -1.81, 40.61], [-11.22, -9.43, 39.75], [-6.63, -1.59, 39.76], [-8.62, -10.84, 38.97], [-9.22, -7.58, 38.98], [-2.94, -7.36, 38.12], [-10.92, -11.06, 37.91], [-6.57, -9.62, 37.01], [-3.29, -8.8, 37.0], [-9.24, -10.64, 36.03], [-8.56, -7.79, 36.0], [-4.93, -1.8, 35.12], [-8.9, -9.23, 34.88], [-7.17, -9.39, 34.06], [-10.66, -9.04, 34.1], [-4.74, -10.92, 33.27], [-5.12, -0.03, 33.29], [-10.91, -11.0, 32.52], [-2.94, -7.4, 32.3], [-10.85, -9.58, 31.38], [-6.96, -1.36, 31.46]], "relaxed_positions_A": [[-6.98, -8.99, 7.41], [-4.99, -10.62, 8.17], [-4.99, -6.05, 8.37], [-6.98, -1.44, 9.39], [-6.99, -7.26, 9.58], [-4.99, -3.55, 10.16], [-4.99, -9.64, 10.51], [-6.98, -4.91, 11.34], [-6.98, -0.29, 11.74], [-4.99, -2.1, 12.39], [-6.98, -7.69, 13.2], [-4.98, -5.91, 13.82], [-4.98, -10.47, 14.25], [-6.98, -4.12, 15.08], [-6.98, -9.17, 15.47], [-4.98, -1.94, 15.81], [-4.98, -6.98, 16.2], [-6.98, -0.63, 17.03], [-6.98, -5.19, 17.47], [-4.98, -3.41, 18.08], [-6.98, -8.96, 18.89], [-4.98, -10.74, 19.5], [-4.98, -6.18, 19.94], [-6.98, -1.43, 20.77], [-6.98, -7.49, 21.16], [-4.98, -3.62, 21.5], [-4.98, -9.67, 21.89], [-6.98, -4.92, 22.72], [-6.98, -0.36, 23.16], [-4.98, -2.14, 23.77], [-6.93, -7.6, 24.6], [-4.9, -5.79, 25.22], [-4.98, -10.47, 25.63], [-6.93, -4.05, 26.38], [-6.94, -9.06, 26.81], [-4.95, -1.7, 27.39], [-4.89, -7.0, 27.58], [-6.93, -0.43, 28.52], [-6.93, -5.24, 28.7], [-5.06, -3.47, 29.54], [-10.97, -8.99, 7.41], [-8.98, -10.62, 8.17], [-8.98, -6.05, 8.37], [-3.0, -1.44, 9.39], [-3.0, -7.26, 9.58], [-8.97, -3.55, 10.16], [-8.98, -9.64, 10.51], [-3.0, -4.91, 11.34], [-3.0, -0.29, 11.74], [-1.0, -2.1, 12.39], [-2.99, -7.69, 13.2], [-8.97, -5.91, 13.82], [-8.97, -10.47, 14.25], [-2.99, -4.12, 15.08], [-10.96, -9.17, 15.47], [-1.0, -1.94, 15.81], [-8.97, -6.98, 16.2], [-2.99, -0.63, 17.03], [-2.99, -5.19, 17.47], [-8.97, -3.41, 18.08], [-10.96, -8.96, 18.89], [-8.97, -10.74, 19.5], [-8.97, -6.18, 19.94], [-2.99, -1.43, 20.77], [-2.99, -7.49, 21.16], [-8.97, -3.62, 21.5], [-8.97, -9.67, 21.89], [-2.99, -4.92, 22.72], [-2.99, -0.36, 23.16], [-1.0, -2.14, 23.77], [-2.95, -7.64, 24.54], [-8.92, -5.78, 25.22], [-8.88, -10.47, 25.63], [-2.95, -4.0, 26.45], [-10.92, -9.1, 26.75], [-0.95, -1.69, 27.39], [-8.97, -7.0, 27.58], [-2.95, -0.46, 28.67], [-2.95, -5.02, 28.86], [-8.8, -3.48, 29.54], [-5.0, -3.27, 53.08], [-8.88, -4.05, 53.08], [-0.96, -1.8, 52.19], [-8.93, -5.51, 52.0], [-3.17, -1.92, 51.2], [-2.73, -5.4, 51.19], [-8.67, -3.45, 50.37], [-1.22, -0.16, 50.37], [-6.94, -11.05, 49.57], [-2.95, -3.65, 49.34], [-6.58, -2.22, 48.45], [-3.29, -1.38, 48.45], [-1.3, -3.24, 47.46], [-0.6, -0.36, 47.45], [-8.93, -5.5, 46.55], [-0.95, -1.8, 46.34], [-7.23, -2.02, 45.48], [-2.64, -1.58, 45.48], [-4.64, -3.43, 44.7], [-9.23, -3.87, 44.71], [-2.95, -3.65, 43.85], [-6.94, -11.05, 43.63], [-2.59, -2.21, 42.73], [-3.3, -5.09, 42.73], [-5.29, -3.24, 41.74], [-8.57, -4.07, 41.74], [-0.95, -1.8, 40.83], [-8.93, -5.5, 40.62], [-3.25, -2.02, 39.76], [-2.64, -5.28, 39.77], [-8.62, -3.43, 38.98], [-1.26, -0.17, 38.99], [-6.93, -11.05, 38.13], [-2.95, -3.65, 37.92], [-6.57, -2.21, 37.02], [-3.3, -1.39, 37.01], [-1.28, -3.23, 36.04], [-0.62, -0.36, 36.03], [-8.91, -5.5, 35.13], [-0.96, -1.8, 34.9], [-7.19, -1.96, 34.11], [-2.69, -1.62, 34.09], [-4.72, -3.57, 33.32], [-9.14, -3.74, 33.31], [-2.95, -3.66, 32.53], [-6.92, -11.05, 32.19], [-2.93, -2.22, 31.47], [-2.97, -5.14, 31.4], [-8.98, -6.97, 53.08], [-4.9, -7.75, 53.08], [-4.95, -5.51, 52.19], [-4.94, -9.21, 52.0], [-7.16, -5.62, 51.2], [-6.72, -9.1, 51.19], [-4.69, -7.15, 50.37], [-5.2, -3.86, 50.37], [-6.94, -3.65, 49.57], [-6.94, -7.35, 49.34], [-2.6, -5.92, 48.45], [-7.28, -5.08, 48.45], [-5.29, -6.94, 47.46], [-4.58, -4.07, 47.45], [-4.94, -9.2, 46.55], [-4.94, -5.5, 46.34], [-3.25, -5.72, 45.48], [-6.63, -5.28, 45.48], [-8.62, -7.13, 44.7], [-5.24, -7.57, 44.71], [-6.93, -7.35, 43.85], [-6.94, -3.65, 43.63], [-6.57, -5.91, 42.73], [-7.28, -8.79, 42.73], [-9.28, -6.94, 41.74], [-4.58, -7.77, 41.74], [-4.94, -5.5, 40.83], [-4.94, -9.2, 40.62], [-7.23, -5.72, 39.76], [-6.63, -8.98, 39.77], [-4.64, -7.13, 38.98], [-5.24, -3.87, 38.99], [-6.93, -3.65, 38.13], [-6.94, -7.35, 37.92], [-2.59, -5.91, 37.02], [-7.28, -5.09, 37.01], [-5.28, -6.92, 36.0], [-4.62, -4.07, 36.03], [-4.95, -9.2, 35.13], [-4.95, -5.48, 34.88], [-3.2, -5.68, 34.1], [-6.68, -5.33, 34.05], [-8.71, -7.25, 33.25], [-5.15, -7.45, 33.24], [-6.93, -7.35, 32.46], [-6.94, -3.58, 32.22], [-6.9, -5.9, 31.32], [-6.97, -8.76, 31.34], [-5.0, -10.67, 53.08], [-4.9, -0.35, 53.08], [-8.93, -9.21, 52.19], [-4.94, -1.81, 52.0], [-11.14, -9.32, 51.2], [-6.72, -1.69, 51.19], [-8.67, -10.85, 50.37], [-9.19, -7.56, 50.37], [-2.95, -7.35, 49.57], [-10.92, -11.05, 49.34], [-6.58, -9.62, 48.45], [-3.29, -8.78, 48.45], [-9.28, -10.64, 47.46], [-8.57, -7.77, 47.45], [-4.94, -1.8, 46.55], [-8.93, -9.2, 46.34], [-7.23, -9.42, 45.48], [-10.62, -8.98, 45.48], [-4.64, -10.83, 44.7], [-5.24, -0.17, 44.71], [-10.92, -11.05, 43.85], [-2.95, -7.35, 43.63], [-10.56, -9.61, 42.73], [-7.28, -1.39, 42.73], [-5.29, -10.64, 41.74], [-4.58, -0.36, 41.74], [-8.93, -9.2, 40.83], [-4.94, -1.8, 40.62], [-11.22, -9.42, 39.76], [-6.63, -1.58, 39.77], [-8.62, -10.83, 38.98], [-9.23, -7.57, 38.99], [-2.95, -7.35, 38.13], [-10.92, -11.05, 37.92], [-6.57, -9.61, 37.02], [-3.3, -8.79, 37.01], [-9.23, -10.62, 36.03], [-8.58, -7.78, 36.0], [-4.94, -1.79, 35.12], [-8.91, -9.22, 34.87], [-7.17, -9.35, 34.05], [-10.67, -9.05, 34.09], [-4.74, -10.91, 33.25], [-5.12, -0.0, 33.28], [-10.91, -10.98, 32.51], [-2.94, -7.38, 32.3], [-10.87, -9.56, 31.36], [-6.94, -1.34, 31.45]], "largest_force_eV_per_A": 0.021}, "notes_on_the_results": {"warnings": ["The comparison with measurements had no search of the whole zone, and took every spin–orbit shift from r²SCAN, so it doesn't test how the edges of Bi₂S₃ are found here."]}, "run_times": ["structure search with the learned potential PET-MAD and D3 (224 atoms): 433 s on 16 vCPUs (AMD EPYC).", "r²SCAN+rVV10 potentials and edges of a bulk crystal in our DFT code, 2 runs (12 to 20 atoms): 7 to 10 s each on 16 vCPUs (AMD EPYC, Intel Xeon).", "HSE06 band edges of a bulk crystal in our DFT code (20 atoms): 10 s on 60 vCPUs (AMD EPYC).", "HSE06 band edges of a bulk crystal in our DFT code (12 atoms): 18 s on 16 vCPUs (Intel Xeon).", "r²SCAN+rVV10 relaxation of a slab in our DFT code, 3 runs (80 to 224 atoms): 75 to 919 s each on 16 vCPUs (Intel Xeon).", "r²SCAN+rVV10 single point of a slab in our DFT code, 3 runs (80 to 224 atoms): 106 to 567 s each on 16 vCPUs (Intel Xeon).", "HSE06 band edges of Bi₂S₃, at listed points and over the zone, in our DFT code (20 atoms): 26 s on 16 vCPUs (AMD EPYC).", "HSE06 band edges of Bi₂S₃ over the zone, without and with spin–orbit coupling, each started from r²SCAN, in our DFT code (20 atoms): 191 s on 16 vCPUs (Intel Xeon).", "HSE06 band edges of LaNbO₄, at listed points and over the zone, in our DFT code (12 atoms): 19 s on 16 vCPUs (AMD EPYC)."]}